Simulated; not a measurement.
{"property": "cleavage", "host": "Ge", "host_structure": "diamond-cubic", "plane": "(2 1 0)", "series": ["The cleavage of diamond-cubic Ge", "The cleavage of diamond-cubic crystals on (2 1 0)"], "definition": "The work of separation is the energy to part the crystal at a cut, per unit area, and so is the sum of the two new faces' energies. The rigid one moves the two sides apart with no atom relaxed, and the traction is its slope with the opening. The cut is the one with the lowest relaxed work that was found in the plane's own cell, and the lowest work also counts any wider cell that was searched. Griffith's toughness is the stress intensity at which a sharp mode-I crack on this plane releases the lowest work, by anisotropic elasticity in plane strain. It is given as a range over the directions of the crack's front. It leaves out lattice trapping and plastic flow, so a ductile metal's real toughness is far higher. The z axis is the plane's normal, so a slab's upper face is (2 1 0).", "method": "r²SCAN in VASP 6.6.1 (a patched build), on 30 atoms that are 19.1 Å thick, in a cell of 5.68 × 6.96 Å at 66°, with about 12.5 Å of vacuum once they're apart. The learned potential PET-MAD ranked 2 cuts of the plane's own cell, and searched the lowest for other forms, in 66 relaxations from shakes and bursts of heat. It searched 3 doubled cells likewise, for reconstructions and stepped cuts, in 3104 more. r²SCAN then relaxed the starts that are listed, and every value and structure here is DFT's. No atom was added or removed, and a reconstruction of a longer period would be missed. Proposed forms in which a layer peels off, or a whole dense plane of a clean face slides onto other sites, were left out, since in a metastable crystal they begin another phase. The slab's middle, with 8 of its atoms, was held as in the crystal. The rest was relaxed on 15 k-points, and the energy is on 45 k-points, with Gaussian smearing of 0.1 eV and, where its faces differ, a dipole correction. A relaxation had that only if the slab has a gap and its two vacuum levels differ by over 1 eV. The closed cell has the same points in the plane, and its cut was opened by lengthening its third vector, with fewer points along that as it opens. All values are from plane waves to 600 eV and the PAW dataset Ge_d_GW. Stresses were corrected for the basis's Pulay stress. Moments, parallel on each face, were tried on the atoms that lose bonds, in the rigid cut and in any low slab with a gap under 0.6 eV. A magnetic state is given if it's over 4 meV lower, so where moments are just setting in, a traction can be too high by a few per cent of the peak. PBEsol and r²SCAN+rVV10 repeated the key energies, and the traction at r²SCAN's peak, as single points on its structures, strained to their own lattices, but for r²SCAN+rVV10, which is on r²SCAN's. HSE06 repeated the relaxed work on the unstrained structures and 8 k-points, with r²SCAN's change to the finer mesh added. The other functionals had the starting moments of r²SCAN's magnetic states, and tried no others. Bader's charges are from critic2. In Si's buckled faces they make the raised atoms positive, though those are usually held to take the electrons, so they aren't a measure of how the dangling bonds are filled. Neighbours are listed out to 3.00 Å, or to 1.22 times the nearest one's distance if that is more, and gaps are those on the k-mesh. There is no spin–orbit coupling, zero-point motion or temperature.", "known_errors": "On the cases calculated so far, the main method missed its check against published measurements, most of them taken from abstracts or at second hand: Griffith's toughness was off by 31% (0.18 MPa√m) at the median of 37 measured planes of brittle crystals, and too low in 25, and the order was right in 92% of the pairs whose measurements differ by over 30%. The plane of lowest toughness was one that is seen to cleave most readily in 36 of 47 crystals. In a sample of planes, a finer k-mesh or a thicker slab moved the work by under 1%, but by 3% where a face reconstructs deeply. Single points in a second code, our DFT code, on the same structures gave most works within 2%, and all within about 4%. With dispersion a slab still attracts its images: twice the vacuum raised such functionals' works by up to 0.013 J/m², which is 3% of a layered crystal's. A harder search of the wider cells was then added wherever a wider form competes, except in metallic elements, but such a plane may have a still lower one. The traction is that of the cut of the lowest rigid work, and on the learned potential another cut's peak is over 10% lower in 4% of planes.", "doubts": ["Some of these results are doubtful; see the notes after them."], "rigid_work_of_separation_J_per_m2": {"r2SCAN": 3.31, "PBEsol": 3.14, "r2SCAN+rVV10": 3.59}, "relaxed_work_of_separation_J_per_m2": {"r2SCAN": 2.38, "PBEsol": 2.18, "r2SCAN+rVV10": 2.66, "HSE06": 2.35}, "relaxed_work_of_separation_in_a_wider_cell_J_per_m2": {"r2SCAN": 2.32, "PBEsol": 2.12, "r2SCAN+rVV10": 2.61}, "agreement_on_the_lowest_work": "The methods span 0.49 J/m², or 21% of their mean size.", "peak_traction_GPa": {"r2SCAN": 22.5, "PBEsol": 20.3, "r2SCAN+rVV10": 23.5}, "agreement_on_the_traction": "The methods span 3.2 GPa, or 14% of their mean size.", "opening_at_the_peak_r2SCAN_ang": 0.8, "Griffith_toughness_r2SCAN_MPa_sqrt_m": [0.54, 0.56], "stiffness_along_the_normal_r2SCAN_GPa": 141, "cut": {"bonds_broken_in_the_cell": "4 Ge–Ge of 2.46 Å", "outermost_atoms": "1 Ge on both faces", "gap_between_its_atomic_planes_ang": 0.64, "bonds_broken_per_nm2": 11.1, "rigid_work_per_broken_bond_r2SCAN_eV": 1.86}, "perfect_crystal_r2SCAN": {"space_group": "Fd-3m (227)", "conventional_cell_to_which_the_indices_refer": {"a_ang": 5.681}, "gap_eV": 0.31, "atoms": [{"element": "Ge", "neighbours_ang": "4 Ge at 2.460", "bader_charge_e": 0.0}]}, "rigid_opening_r2SCAN": {"columns": ["opening_ang", "energy_J_per_m2", "traction_GPa", "gap_eV", "largest_moment_muB"], "rows": ["0 | 0.0 | 0.03 | 0.31 | –", "0.15 | 0.07 | 9.01 | 0.19 | –", "0.3 | 0.257 | 15.4 | 0.06 | –", "0.45 | 0.521 | 19.4 | 0.07 | –", "0.6 | 0.831 | 21.6 | 0.21 | –", "0.8 | 1.276 | 22.5 | 0.11 | –", "1.05 | 1.825 | 20.6 | 0.0 | –", "1.4 | 2.459 | 14.6 | 0.0 | –", "1.9 | 2.944 | 5.78 | 0.0 | 0.19", "2.6 | 3.174 | 1.83 | 0.0 | 0.22", "3.6 | 3.282 | 0.34 | 0.0 | 0.21", "apart | 3.311 | – | 0.0 | 0.22"]}, "starts_on_the_coarser_mesh_r2SCAN": [{"start": "the rigid cut", "work_J_per_m2": 2.38, "ended": "as the one given"}, {"start": "a shake of the best", "work_J_per_m2": 2.38}, {"start": "the potential's lowest", "cells": 2, "cut": "another, which is stepped", "work_J_per_m2": 2.34}, {"start": "the potential's lowest", "cells": 2, "work_J_per_m2": 2.32, "ended": "as the one given"}, {"start": "a shake of the best", "cells": 2, "work_J_per_m2": 2.32}], "relaxed_slab_r2SCAN": {"slab_gap_eV": 0.17, "ionisation_energy_of_the_highest_filled_level_which_may_be_a_surface_state_eV": 4.46, "outermost_atoms_of_either_face": [{"element": "Ge", "depth_ang": 0.0, "moved_outwards_ang": 0.02, "moved_sideways_ang": 0.72, "neighbours_ang": "1 Ge at 2.489, 1 Ge at 2.589, 1 Ge at 2.988", "bader_charge_e": 0.14}, {"element": "Ge", "depth_ang": 0.96, "moved_outwards_ang": -0.31, "moved_sideways_ang": 0.57, "neighbours_ang": "1 Ge at 2.489, 1 Ge at 2.511, 1 Ge at 2.624", "bader_charge_e": -0.01}, {"element": "Ge", "depth_ang": 1.14, "moved_outwards_ang": 0.15, "moved_sideways_ang": 0.34, "neighbours_ang": "1 Ge at 2.488, 1 Ge at 2.531, 1 Ge at 2.624, 1 Ge at 2.988", "bader_charge_e": 0.0}, {"element": "Ge", "depth_ang": 1.86, "moved_outwards_ang": 0.07, "moved_sideways_ang": 0.07, "neighbours_ang": "1 Ge at 2.469, 2 Ge at 2.531, 1 Ge at 2.589", "bader_charge_e": -0.06}, {"element": "Ge", "depth_ang": 2.5, "moved_outwards_ang": 0.06, "moved_sideways_ang": 0.05, "neighbours_ang": "1 Ge at 2.470, 2 Ge at 2.509, 1 Ge at 2.532", "bader_charge_e": -0.04}], "structure": {"cell_ang": [[5.681, 0.0, 0.0], [2.84, 6.351, 0.0], [0.0, 0.0, 30.9]], "atoms_ang": ["Ge -1.865 1.203 6.229", "Ge 0.522 -7.399 7.193", "Ge -1.158 -3.394 7.369", "Ge -0.066 -11.429 8.089", "Ge -1.431 -7.033 8.728", "Ge -0.005 -15.288 9.420", "Ge -1.380 -10.809 10.085", "Ge -0.005 -19.049 10.672", "Ge -1.418 -14.603 11.319", "Ge 0.020 -22.863 11.985", "Ge -1.415 -18.427 12.603", "Ge 0.000 -26.676 13.237", "Ge -1.420 -22.230 13.872", "Ge 0.000 -30.487 14.507", "Ge -1.420 -26.041 15.142", "Ge 0.000 -34.298 15.777", "Ge -1.420 -29.852 16.412", "Ge 0.000 -38.109 17.048", "Ge -1.420 -33.663 17.683", "Ge -0.005 -41.912 18.317", "Ge -1.441 -37.476 18.934", "Ge -0.003 -45.736 19.600", "Ge -1.415 -41.290 20.247", "Ge -0.040 -49.530 20.834", "Ge -1.415 -45.051 21.499", "Ge 0.011 -53.306 22.191", "Ge -1.355 -48.910 22.830", "Ge -0.262 -56.945 23.550", "Ge -1.942 -52.940 23.726", "Ge 0.445 -61.542 24.690"]}}, "slab_in_the_wider_cell_r2SCAN": {"cell": "6.96 × 10.63 Å at 77°", "sort": "a reconstruction of the same cut", "slab_gap_eV": 0.31, "ionisation_energy_of_the_highest_filled_level_which_may_be_a_surface_state_eV": 4.65, "outermost_atoms_of_either_face": [{"element": "Ge", "depth_ang": 0.0, "neighbours_ang": "1 Ge at 2.549, 1 Ge at 2.657, 1 Ge at 2.697", "bader_charge_e": 0.14}, {"element": "Ge", "depth_ang": 0.25, "neighbours_ang": "1 Ge at 2.449, 1 Ge at 2.597, 1 Ge at 2.748", "bader_charge_e": 0.11}, {"element": "Ge", "depth_ang": 0.93, "neighbours_ang": "1 Ge at 2.477, 1 Ge at 2.549, 1 Ge at 2.618, 1 Ge at 2.819", "bader_charge_e": 0.03}, {"element": "Ge", "depth_ang": 1.16, "neighbours_ang": "1 Ge at 2.449, 1 Ge at 2.485, 1 Ge at 2.575", "bader_charge_e": -0.01}, {"element": "Ge", "depth_ang": 1.39, "neighbours_ang": "1 Ge at 2.474, 1 Ge at 2.547, 1 Ge at 2.575, 1 Ge at 2.697", "bader_charge_e": -0.03}], "structure": {"cell_ang": [[2.84, 6.351, 0.0], [-8.521, 6.351, 0.0], [0.0, 0.0, 30.9]], "atoms_ang": ["Ge -1.885 1.205 6.287", "Ge -0.232 -8.769 6.968", "Ge -1.143 -3.266 7.433", "Ge -0.302 -11.386 8.012", "Ge -1.339 -7.123 8.677", "Ge 0.051 -15.309 9.453", "Ge -1.424 -10.796 10.116", "Ge -0.029 -19.003 10.625", "Ge -1.412 -14.632 11.321", "Ge 0.036 -22.879 12.005", "Ge -1.418 -18.419 12.592", "Ge -0.001 -26.677 13.236", "Ge -1.421 -22.231 13.871", "Ge -0.001 -30.488 14.506", "Ge -1.421 -26.041 15.142", "Ge -0.001 -34.298 15.777", "Ge -1.421 -29.852 16.412", "Ge -0.001 -38.109 17.047", "Ge -1.421 -33.663 17.682", "Ge -0.003 -41.921 18.326", "Ge -1.457 -37.461 18.913", "Ge -0.009 -45.708 19.597", "Ge -1.393 -41.337 20.293", "Ge 0.003 -49.543 20.802", "Ge -1.473 -45.031 21.465", "Ge -0.082 -53.217 22.241", "Ge -1.120 -48.954 22.906", "Ge -0.278 -57.074 23.485", "Ge -1.189 -51.571 23.950", "Ge 0.463 -61.545 24.631", "Ge 3.830 2.196 6.041", "Ge 6.152 -7.364 7.206", "Ge 4.674 -3.668 7.517", "Ge 5.714 -11.448 8.037", "Ge 4.174 -7.005 8.668", "Ge 5.659 -15.235 9.512", "Ge 4.392 -10.820 10.065", "Ge 5.686 -19.086 10.643", "Ge 4.212 -14.572 11.348", "Ge 5.685 -22.869 11.990", "Ge 4.287 -18.449 12.588", "Ge 5.680 -26.677 13.236", "Ge 4.260 -22.231 13.871", "Ge 5.680 -30.488 14.506", "Ge 4.260 -26.041 15.142", "Ge 5.680 -34.298 15.777", "Ge 4.260 -29.852 16.412", "Ge 5.680 -38.109 17.047", "Ge 4.260 -33.663 17.682", "Ge 5.654 -41.891 18.331", "Ge 4.256 -37.471 18.928", "Ge 5.728 -45.768 19.570", "Ge 4.255 -41.254 20.275", "Ge 5.549 -49.520 20.853", "Ge 4.281 -45.105 21.406", "Ge 5.766 -53.335 22.250", "Ge 4.227 -48.892 22.881", "Ge 5.266 -56.672 23.401", "Ge 3.789 -52.976 23.712", "Ge 6.110 -62.536 24.877"]}}, "notes_on_the_results": {"doubts": ["From either of two starts, a single point for PBEsol's value kept under half the moments of the state that it repeats, so it may be another magnetic state's.", "HSE06 wasn't run in the wider cell."]}, "run_times": ["r²SCAN relaxation of the crystal, in VASP (2 atoms): 154 s on 16 vCPUs (AMD EPYC).", "a search of cuts and their faces on the learned potential PET-MAD (30 atoms): 199 s on 16 vCPUs (AMD EPYC).", "r²SCAN relaxation of a slab, in VASP (30 atoms): 6,472 s on 16 vCPUs (AMD EPYC).", "r²SCAN trial of moments, in VASP (30 atoms): 3,967 s on 16 vCPUs (AMD EPYC).", "r²SCAN relaxation of a slab, from a shake, in VASP (30 atoms): 6,565 s on 16 vCPUs (Intel Xeon).", "r²SCAN single point of the closed cell, in VASP, 2 runs (30 atoms): 223 to 2,300 s each on 16 vCPUs (AMD EPYC, Intel Xeon).", "r²SCAN single point of a slab, in VASP, 3 runs (30 atoms): 743 to 11,138 s each on 16 vCPUs (AMD EPYC, Intel Xeon).", "r²SCAN single point of a partly opened cut, in VASP, 10 runs (30 atoms): 4,155 to 21,089 s each on 16 vCPUs (AMD EPYC, Intel Xeon).", "PBEsol relaxation of the crystal, in VASP (2 atoms): 26 s on 16 vCPUs (AMD EPYC).", "PBEsol single point of the closed cell, in VASP (30 atoms): 1,077 s on 16 vCPUs (AMD EPYC).", "PBEsol single point of a slab, in VASP, 3 runs (30 atoms): 2,695 to 6,032 s each on 16 vCPUs (AMD EPYC).", "PBEsol single point of a partly opened cut, in VASP (30 atoms): 3,188 s on 16 vCPUs (AMD EPYC).", "r²SCAN+rVV10 single point of the closed cell, in VASP (30 atoms): 1,738 s on 16 vCPUs (AMD EPYC).", "r²SCAN+rVV10 single point of a slab, in VASP, 2 runs (30 atoms): 4,212 to 8,101 s each on 16 vCPUs (AMD EPYC).", "r²SCAN+rVV10 single point of a partly opened cut, in VASP (30 atoms): 8,832 s on 16 vCPUs (Intel Xeon).", "HSE06 single point of the closed cell, in VASP (30 atoms): 4,624 s on 32 vCPUs (AMD EPYC).", "HSE06 single point of a slab, in VASP (30 atoms): 12,651 s on 32 vCPUs (AMD EPYC).", "a search of faces in a wider cell on the learned potential PET-MAD, 6 runs (60 atoms): 1,546 to 5,342 s each on 16 vCPUs (AMD EPYC).", "r²SCAN relaxation of a slab, in VASP, 7 runs (60 atoms): 4,991 to 10,754 s each on 32 vCPUs (AMD EPYC, Intel Xeon).", "r²SCAN trial of moments, in VASP, 2 runs (60 atoms): 8,749 to 9,324 s each on 32 vCPUs (AMD EPYC).", "r²SCAN relaxation of a slab, from a shake, in VASP (60 atoms): 8,340 s on 32 vCPUs (AMD EPYC).", "r²SCAN single point of a slab, in VASP, 2 runs (60 atoms): 6,618 to 7,377 s each on 32 vCPUs (AMD EPYC).", "PBEsol single point of a slab, in VASP, 2 runs (60 atoms): 4,299 to 5,233 s each on 32 vCPUs (AMD EPYC).", "r²SCAN+rVV10 single point of a slab, in VASP, 2 runs (60 atoms): 6,294 to 8,371 s each on 32 vCPUs (AMD EPYC).", "r²SCAN phonons and stiffness of the unstrained crystal, in VASP (32 atoms): 3,230 s on 32 vCPUs (AMD EPYC)."]}